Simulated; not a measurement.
{"series": "Thermal ALD from Co(tmeda)Cl2 and Si3H8", "what_changes": "the film or its face", "about": "These values are gathered from the members' own records, and the series may have further members that aren't given here. A pair of members is compared in the methods that have both. The methods disagree on it if two put it in opposite orders, each by more than any stated margin, and it's otherwise too close to tell if one is within that margin. Signs are counted likewise. A percentage is null where the mean size is within the margin. Agreement between methods doesn't show that they're right.", "quantities": [{"quantity": "the lowest temperature at which the film grows, limited or not, in K", "methods_and_checks": ["Our own mean-field simulations of thermal ALD on one face of the film, every 25 °C from 50 to 650 °C, with rate constants from plane-wave DFT: rev-vdW-DF2's structures and vibrations, and each functional's single points. Doses are 10 Pa of the precursor for 2 s and 100 Pa of each co-reactant for 10 s. optB88-vdW is close kin to rev-vdW-DF2, and RPBE has no dispersion, which can give a molecule a false barrier to landing. The model has only the film's own surface and buries free carbon only where a quantity says so, so it can miss the decomposition that ends a real window. It assumes that by-products never return, so that an uphill cycle can run, that a dose of Si or B limits itself, and that just one layer of a compound film can react in a cycle, and mixes freely. It also assumes that H and a co-reactant's own species don't crowd the precursor's, though in DFT's layers they do. Many windows rest on that, so a note gives rev-vdW-DF2's value with shared crowding where it differs. Each cycle has its own list of steps, whose choice can change a carbon-bearing precursor's growth hundreds of times, and decide whether there is any. A full layer can jam, since a step's products need their whole size in it, which can give a false lack of growth. Growth can be very sensitive to those sizes: making one residue 7% smaller cut one cycle's a hundredfold, and giving fragments that differ only in H their own sizes, in place of one, moved some onsets by over 200 K, in several functionals alike. Growth counts as the film's where it's near its composition, the precursor doesn't go on depositing with its residues, and no one foreign solid stays favoured, with over one atom a nm² of its foreign elements on the face, through all the doses (in unlimited growth, the precursor's) of the last cycle, or of most of the last ones where they swing. One usually is after some dose, so a real film may be impure. Growth doesn't count as self-limited where a longer dose of the precursor, or of a co-reactant with Al or Zn, was found to raise the deposit steeply, to several layers. All four functionals put every checked deposition from a halide, a carbonyl or RuO4 too far uphill, by about half of its enthalpy's mean size, so a lack of growth, or etching, may be false even where they agree. This model missed our pass mark against published processes (70% of each outcome right, and temperatures within 50 K, better than guessing their median and 75% in order). So did an earlier version, whose cases guided its changes. It ran at its own doses, on flat faces, and is fitted to no case, but wasn't built blind to any. Growth counted, self-limited or not, at any temperature that the paper tried, unless one foreign solid stayed favoured. The figures are rev-vdW-DF2's. Its new cases are too few for a pass. Of 6 processes that grew the metal, it grew it in 3, but all of those are just old cases with one more dose. In 6 that grew an oxide or a nitride, it grew no metal, but nothing else either. For 7 precursors, its temperatures of decomposition were a mean 219 K from the published ones (42% of the absolute temperature; +162 K with its sign), or 120 K (23%; +40 K) if their carbon can become graphite, against 85 K for guessing their median. Many of the published ones are only upper bounds, and one is disputed. On the old cases, which are no test of the changes, it grew the metal in 19 of the 24 that did (RPBE in 4, and rev-vdW-DF2 in 2 if every adsorbate crowds every other), and wrongly in 3 of the 11 that didn't. It was off by 78 K (16%; +58 K) in 18 lowest reported temperatures of growth, against 47 K for guessing, and by 267 K (50%; +255 K) in 8 of decomposition, or 126 K (24%; +37 K) with graphite, against 86 K. Temperatures outside 50 to 650 °C count as those ends, and without graphite 9 of the 15 precursors didn't decompose below 650 °C. Most of the processes that grew the metal burn the ligands of Ru, Rh or Ir, and none confirms the model's growth from a chloride, or of a silicide or an aluminide. The model also missed our pass mark on published processes for Co, Cu, Ni, Pt, W and four nitrides, with no silicide or aluminide among them. They were listed beforehand, but the model was then changed after runs on closely related cycles, and a few weren't calculated. In rev-vdW-DF2 it grew the metal in 13 of 15 that did (7 if every adsorbate crowds every other, and 4 in RPBE), though two of those were only a Cu precursor's own decomposition. The count stayed at 13 until more of nitrogen's steps were added, which made it 14, but that came after these results had been seen, so the gain is no test. It grew the metal in just 2 of 12 more that had been set aside as poorer tests. It grew a conducting nitride in 2 of 10 that did, and only from 450 °C. Of 28 that gave an oxide, another nitride or nothing, it wrongly grew the conductor in 11 (4 with that crowding), and nothing in 14. With O₂ or O₃ as the only co-reactant, all 12 processes of Co, Cu, Ni and W really gave oxides, but it gave the metal in 7. It was off by a mean 122 K (23% of the absolute temperature; +89 K with its sign) in 11 lowest reported temperatures of growth, most of all on the nitrides, against 79 K for guessing their median. In 11 temperatures of decomposition, many only bounds and none on Cu or Ni, it was off by 264 K (51%; +264 K), or 135 K (26%; +84 K) with graphite, against 66 K. Those figures count as 650 °C the 2 that didn't grow below that, and the 7 that didn't decompose (1 with graphite)."], "members": [{"member": "CoSi(100)", "note": "None up to 923 K in rev-vdW-DF2, r²SCAN+rVV10, optB88-vdW and RPBE. Any metal from the precursor by itself grows at this compound face's rates, though it would soon cover the face, so such growth may be false. As the precursor lands, a ligand already lets go of much of its hold on the metal, so its binding includes that, and its first barriers aren't those of the whole molecule. Whether a search finds such a form is partly chance, and can make similar precursors' binding differ by over 2 eV. The precursor's carbon has no sink in the model's main runs, so any that stays shuts the face, and limits the growth by assumption. A lack of deposition by the precursor alone, or a window's upper end, is therefore no sign that it's stable. In the other limit, if its carbon can also become graphite with no barrier, which may be too easy, the precursor alone first goes on depositing at 525 °C in rev-vdW-DF2. Only bare C atoms and chains become graphite, so any other fragments can jam the face, and delay that by over 100 K. In rev-vdW-DF2 at 250 to 400 °C a dose converts or removes nearly all of the main solid in the one layer within reach, so with a deeper reach it might go on."}, {"member": "CoSi₂(110)", "note": "None up to 923 K in r²SCAN+rVV10 and RPBE. How much of it would form wasn't calculated. Any metal from the precursor by itself grows at this compound face's rates, though it would soon cover the face, so such growth may be false. The precursor's carbon has no sink in the model's main runs, so any that stays shuts the face, and limits the growth by assumption. A lack of deposition by the precursor alone, or a window's upper end, is therefore no sign that it's stable. In the other limit, if its carbon can also become graphite with no barrier, which may be too easy, the precursor alone first goes on depositing at 400 °C in rev-vdW-DF2. Only bare C atoms and chains become graphite, so any other fragments can jam the face, and delay that by over 100 K. In rev-vdW-DF2 at 225 to 400 °C a dose converts or removes nearly all of the main solid in the one layer within reach, so with a deeper reach it might go on. Near or below the simulated amounts of SiCl*, DFT's layers rebuild the face or react, so their saturation is unsure, and a real face may go on reacting."}, {"member": "CoSi₂(111)", "note": "None up to 923 K in RPBE. Any metal from the precursor by itself grows at this compound face's rates, though it would soon cover the face, so such growth may be false. As the precursor lands, a ligand already lets go of much of its hold on the metal, so its binding includes that, and its first barriers aren't those of the whole molecule. Whether a search finds such a form is partly chance, and can make similar precursors' binding differ by over 2 eV. The precursor's carbon has no sink in the model's main runs, so any that stays shuts the face, and limits the growth by assumption. A lack of deposition by the precursor alone, or a window's upper end, is therefore no sign that it's stable. In the other limit, if its carbon can also become graphite with no barrier, which may be too easy, the precursor alone first goes on depositing at 450 °C in rev-vdW-DF2. Only bare C atoms and chains become graphite, so any other fragments can jam the face, and delay that by over 100 K. In rev-vdW-DF2 at 225 to 400 °C a dose converts or removes nearly all of the main solid in the one layer within reach, so with a deeper reach it might go on. Near or below the simulated amounts of Cl*, DFT's layers rebuild the face or react, so their saturation is unsure, and a real face may go on reacting.", "rev-vdW-DF2": 498.0, "optB88-vdW": 473.0}]}, {"quantity": "the lowest temperature at which the precursor by itself goes on depositing its metal, or a carbide, nitride, oxide or phosphide of it, in K", "methods_and_checks": ["Our own mean-field simulations of thermal ALD on one face of the film, every 25 °C from 50 to 650 °C, with rate constants from plane-wave DFT: rev-vdW-DF2's structures and vibrations, and each functional's single points. Doses are 10 Pa of the precursor for 2 s and 100 Pa of each co-reactant for 10 s. optB88-vdW is close kin to rev-vdW-DF2, and RPBE has no dispersion, which can give a molecule a false barrier to landing. The model has only the film's own surface and buries free carbon only where a quantity says so, so it can miss the decomposition that ends a real window. It assumes that by-products never return, so that an uphill cycle can run, that a dose of Si or B limits itself, and that just one layer of a compound film can react in a cycle, and mixes freely. It also assumes that H and a co-reactant's own species don't crowd the precursor's, though in DFT's layers they do. Many windows rest on that, so a note gives rev-vdW-DF2's value with shared crowding where it differs. Each cycle has its own list of steps, whose choice can change a carbon-bearing precursor's growth hundreds of times, and decide whether there is any. A full layer can jam, since a step's products need their whole size in it, which can give a false lack of growth. Growth can be very sensitive to those sizes: making one residue 7% smaller cut one cycle's a hundredfold, and giving fragments that differ only in H their own sizes, in place of one, moved some onsets by over 200 K, in several functionals alike. Growth counts as the film's where it's near its composition, the precursor doesn't go on depositing with its residues, and no one foreign solid stays favoured, with over one atom a nm² of its foreign elements on the face, through all the doses (in unlimited growth, the precursor's) of the last cycle, or of most of the last ones where they swing. One usually is after some dose, so a real film may be impure. Growth doesn't count as self-limited where a longer dose of the precursor, or of a co-reactant with Al or Zn, was found to raise the deposit steeply, to several layers. All four functionals put every checked deposition from a halide, a carbonyl or RuO4 too far uphill, by about half of its enthalpy's mean size, so a lack of growth, or etching, may be false even where they agree. This model missed our pass mark against published processes (70% of each outcome right, and temperatures within 50 K, better than guessing their median and 75% in order). So did an earlier version, whose cases guided its changes. It ran at its own doses, on flat faces, and is fitted to no case, but wasn't built blind to any. Growth counted, self-limited or not, at any temperature that the paper tried, unless one foreign solid stayed favoured. The figures are rev-vdW-DF2's. Its new cases are too few for a pass. Of 6 processes that grew the metal, it grew it in 3, but all of those are just old cases with one more dose. In 6 that grew an oxide or a nitride, it grew no metal, but nothing else either. For 7 precursors, its temperatures of decomposition were a mean 219 K from the published ones (42% of the absolute temperature; +162 K with its sign), or 120 K (23%; +40 K) if their carbon can become graphite, against 85 K for guessing their median. Many of the published ones are only upper bounds, and one is disputed. On the old cases, which are no test of the changes, it grew the metal in 19 of the 24 that did (RPBE in 4, and rev-vdW-DF2 in 2 if every adsorbate crowds every other), and wrongly in 3 of the 11 that didn't. It was off by 78 K (16%; +58 K) in 18 lowest reported temperatures of growth, against 47 K for guessing, and by 267 K (50%; +255 K) in 8 of decomposition, or 126 K (24%; +37 K) with graphite, against 86 K. Temperatures outside 50 to 650 °C count as those ends, and without graphite 9 of the 15 precursors didn't decompose below 650 °C. Most of the processes that grew the metal burn the ligands of Ru, Rh or Ir, and none confirms the model's growth from a chloride, or of a silicide or an aluminide. The model also missed our pass mark on published processes for Co, Cu, Ni, Pt, W and four nitrides, with no silicide or aluminide among them. They were listed beforehand, but the model was then changed after runs on closely related cycles, and a few weren't calculated. In rev-vdW-DF2 it grew the metal in 13 of 15 that did (7 if every adsorbate crowds every other, and 4 in RPBE), though two of those were only a Cu precursor's own decomposition. The count stayed at 13 until more of nitrogen's steps were added, which made it 14, but that came after these results had been seen, so the gain is no test. It grew the metal in just 2 of 12 more that had been set aside as poorer tests. It grew a conducting nitride in 2 of 10 that did, and only from 450 °C. Of 28 that gave an oxide, another nitride or nothing, it wrongly grew the conductor in 11 (4 with that crowding), and nothing in 14. With O₂ or O₃ as the only co-reactant, all 12 processes of Co, Cu, Ni and W really gave oxides, but it gave the metal in 7. It was off by a mean 122 K (23% of the absolute temperature; +89 K with its sign) in 11 lowest reported temperatures of growth, most of all on the nitrides, against 79 K for guessing their median. In 11 temperatures of decomposition, many only bounds and none on Cu or Ni, it was off by 264 K (51%; +264 K), or 135 K (26%; +84 K) with graphite, against 66 K. Those figures count as 650 °C the 2 that didn't grow below that, and the 7 that didn't decompose (1 with graphite)."], "members": [{"member": "CoSi(100)", "note": "No temperature can be given in r²SCAN+rVV10 and RPBE. Any metal from the precursor by itself grows at this compound face's rates, though it would soon cover the face, so such growth may be false. As the precursor lands, a ligand already lets go of much of its hold on the metal, so its binding includes that, and its first barriers aren't those of the whole molecule. Whether a search finds such a form is partly chance, and can make similar precursors' binding differ by over 2 eV. The precursor's carbon has no sink in the model's main runs, so any that stays shuts the face, and limits the growth by assumption. A lack of deposition by the precursor alone, or a window's upper end, is therefore no sign that it's stable. In the other limit, if its carbon can also become graphite with no barrier, which may be too easy, the precursor alone first goes on depositing at 525 °C in rev-vdW-DF2. Only bare C atoms and chains become graphite, so any other fragments can jam the face, and delay that by over 100 K.", "optB88-vdW": 823.0}, {"member": "CoSi₂(110)", "note": "No temperature can be given in r²SCAN+rVV10 and RPBE. Any metal from the precursor by itself grows at this compound face's rates, though it would soon cover the face, so such growth may be false. The precursor's carbon has no sink in the model's main runs, so any that stays shuts the face, and limits the growth by assumption. A lack of deposition by the precursor alone, or a window's upper end, is therefore no sign that it's stable. In the other limit, if its carbon can also become graphite with no barrier, which may be too easy, the precursor alone first goes on depositing at 400 °C in rev-vdW-DF2. Only bare C atoms and chains become graphite, so any other fragments can jam the face, and delay that by over 100 K.", "rev-vdW-DF2": 673.0}, {"member": "CoSi₂(111)", "note": "No temperature can be given in rev-vdW-DF2, optB88-vdW and RPBE. With shared crowding, 773 K. Any metal from the precursor by itself grows at this compound face's rates, though it would soon cover the face, so such growth may be false. As the precursor lands, a ligand already lets go of much of its hold on the metal, so its binding includes that, and its first barriers aren't those of the whole molecule. Whether a search finds such a form is partly chance, and can make similar precursors' binding differ by over 2 eV. The precursor's carbon has no sink in the model's main runs, so any that stays shuts the face, and limits the growth by assumption. A lack of deposition by the precursor alone, or a window's upper end, is therefore no sign that it's stable. In the other limit, if its carbon can also become graphite with no barrier, which may be too easy, the precursor alone first goes on depositing at 450 °C in rev-vdW-DF2. Only bare C atoms and chains become graphite, so any other fragments can jam the face, and delay that by over 100 K. Near or below the simulated amounts of Cl*, DFT's layers rebuild the face or react, so their saturation is unsure, and a real face may go on reacting.", "r²SCAN+rVV10": 748.0}]}, {"quantity": "the lowest temperature at which one dose of the precursor by itself leaves a C atom a nm² in broken ligands, in K", "methods_and_checks": ["Our own mean-field simulations of thermal ALD on one face of the film, every 25 °C from 50 to 650 °C, with rate constants from plane-wave DFT: rev-vdW-DF2's structures and vibrations, and each functional's single points. Doses are 10 Pa of the precursor for 2 s and 100 Pa of each co-reactant for 10 s. optB88-vdW is close kin to rev-vdW-DF2, and RPBE has no dispersion, which can give a molecule a false barrier to landing. The model has only the film's own surface and buries free carbon only where a quantity says so, so it can miss the decomposition that ends a real window. It assumes that by-products never return, so that an uphill cycle can run, that a dose of Si or B limits itself, and that just one layer of a compound film can react in a cycle, and mixes freely. It also assumes that H and a co-reactant's own species don't crowd the precursor's, though in DFT's layers they do. Many windows rest on that, so a note gives rev-vdW-DF2's value with shared crowding where it differs. Each cycle has its own list of steps, whose choice can change a carbon-bearing precursor's growth hundreds of times, and decide whether there is any. A full layer can jam, since a step's products need their whole size in it, which can give a false lack of growth. Growth can be very sensitive to those sizes: making one residue 7% smaller cut one cycle's a hundredfold, and giving fragments that differ only in H their own sizes, in place of one, moved some onsets by over 200 K, in several functionals alike. Growth counts as the film's where it's near its composition, the precursor doesn't go on depositing with its residues, and no one foreign solid stays favoured, with over one atom a nm² of its foreign elements on the face, through all the doses (in unlimited growth, the precursor's) of the last cycle, or of most of the last ones where they swing. One usually is after some dose, so a real film may be impure. Growth doesn't count as self-limited where a longer dose of the precursor, or of a co-reactant with Al or Zn, was found to raise the deposit steeply, to several layers. All four functionals put every checked deposition from a halide, a carbonyl or RuO4 too far uphill, by about half of its enthalpy's mean size, so a lack of growth, or etching, may be false even where they agree. This model missed our pass mark against published processes (70% of each outcome right, and temperatures within 50 K, better than guessing their median and 75% in order). So did an earlier version, whose cases guided its changes. It ran at its own doses, on flat faces, and is fitted to no case, but wasn't built blind to any. Growth counted, self-limited or not, at any temperature that the paper tried, unless one foreign solid stayed favoured. The figures are rev-vdW-DF2's. Its new cases are too few for a pass. Of 6 processes that grew the metal, it grew it in 3, but all of those are just old cases with one more dose. In 6 that grew an oxide or a nitride, it grew no metal, but nothing else either. For 7 precursors, its temperatures of decomposition were a mean 219 K from the published ones (42% of the absolute temperature; +162 K with its sign), or 120 K (23%; +40 K) if their carbon can become graphite, against 85 K for guessing their median. Many of the published ones are only upper bounds, and one is disputed. On the old cases, which are no test of the changes, it grew the metal in 19 of the 24 that did (RPBE in 4, and rev-vdW-DF2 in 2 if every adsorbate crowds every other), and wrongly in 3 of the 11 that didn't. It was off by 78 K (16%; +58 K) in 18 lowest reported temperatures of growth, against 47 K for guessing, and by 267 K (50%; +255 K) in 8 of decomposition, or 126 K (24%; +37 K) with graphite, against 86 K. Temperatures outside 50 to 650 °C count as those ends, and without graphite 9 of the 15 precursors didn't decompose below 650 °C. Most of the processes that grew the metal burn the ligands of Ru, Rh or Ir, and none confirms the model's growth from a chloride, or of a silicide or an aluminide. The model also missed our pass mark on published processes for Co, Cu, Ni, Pt, W and four nitrides, with no silicide or aluminide among them. They were listed beforehand, but the model was then changed after runs on closely related cycles, and a few weren't calculated. In rev-vdW-DF2 it grew the metal in 13 of 15 that did (7 if every adsorbate crowds every other, and 4 in RPBE), though two of those were only a Cu precursor's own decomposition. The count stayed at 13 until more of nitrogen's steps were added, which made it 14, but that came after these results had been seen, so the gain is no test. It grew the metal in just 2 of 12 more that had been set aside as poorer tests. It grew a conducting nitride in 2 of 10 that did, and only from 450 °C. Of 28 that gave an oxide, another nitride or nothing, it wrongly grew the conductor in 11 (4 with that crowding), and nothing in 14. With O₂ or O₃ as the only co-reactant, all 12 processes of Co, Cu, Ni and W really gave oxides, but it gave the metal in 7. It was off by a mean 122 K (23% of the absolute temperature; +89 K with its sign) in 11 lowest reported temperatures of growth, most of all on the nitrides, against 79 K for guessing their median. In 11 temperatures of decomposition, many only bounds and none on Cu or Ni, it was off by 264 K (51%; +264 K), or 135 K (26%; +84 K) with graphite, against 66 K. Those figures count as 650 °C the 2 that didn't grow below that, and the 7 that didn't decompose (1 with graphite)."], "members": [{"member": "CoSi(100)", "note": "None up to 923 K in RPBE. Any metal from the precursor by itself grows at this compound face's rates, though it would soon cover the face, so such growth may be false. As the precursor lands, a ligand already lets go of much of its hold on the metal, so its binding includes that, and its first barriers aren't those of the whole molecule. Whether a search finds such a form is partly chance, and can make similar precursors' binding differ by over 2 eV. The precursor's carbon has no sink in the model's main runs, so any that stays shuts the face, and limits the growth by assumption. A lack of deposition by the precursor alone, or a window's upper end, is therefore no sign that it's stable. In the other limit, if its carbon can also become graphite with no barrier, which may be too easy, the precursor alone first goes on depositing at 525 °C in rev-vdW-DF2. Only bare C atoms and chains become graphite, so any other fragments can jam the face, and delay that by over 100 K.", "optB88-vdW": 473.0}, {"member": "CoSi₂(110)", "note": "None up to 923 K in RPBE. Perhaps lower in rev-vdW-DF2 and r²SCAN+rVV10. Any metal from the precursor by itself grows at this compound face's rates, though it would soon cover the face, so such growth may be false. The precursor's carbon has no sink in the model's main runs, so any that stays shuts the face, and limits the growth by assumption. A lack of deposition by the precursor alone, or a window's upper end, is therefore no sign that it's stable. In the other limit, if its carbon can also become graphite with no barrier, which may be too easy, the precursor alone first goes on depositing at 400 °C in rev-vdW-DF2. Only bare C atoms and chains become graphite, so any other fragments can jam the face, and delay that by over 100 K."}, {"member": "CoSi₂(111)", "note": "None up to 923 K in r²SCAN+rVV10 and RPBE. With shared crowding, 773 K. Any metal from the precursor by itself grows at this compound face's rates, though it would soon cover the face, so such growth may be false. As the precursor lands, a ligand already lets go of much of its hold on the metal, so its binding includes that, and its first barriers aren't those of the whole molecule. Whether a search finds such a form is partly chance, and can make similar precursors' binding differ by over 2 eV. The precursor's carbon has no sink in the model's main runs, so any that stays shuts the face, and limits the growth by assumption. A lack of deposition by the precursor alone, or a window's upper end, is therefore no sign that it's stable. In the other limit, if its carbon can also become graphite with no barrier, which may be too easy, the precursor alone first goes on depositing at 450 °C in rev-vdW-DF2. Only bare C atoms and chains become graphite, so any other fragments can jam the face, and delay that by over 100 K. Near or below the simulated amounts of Cl*, DFT's layers rebuild the face or react, so their saturation is unsure, and a real face may go on reacting.", "rev-vdW-DF2": 748.0, "optB88-vdW": 823.0}]}, {"quantity": "the lowest temperature at which the precursor by itself goes on depositing if its carbon can also become graphite with no barrier, in K", "methods_and_checks": ["Our own mean-field simulations of thermal ALD on one face of the film, every 25 °C from 50 to 650 °C, with rate constants from plane-wave DFT: rev-vdW-DF2's structures and vibrations, and each functional's single points. Doses are 10 Pa of the precursor for 2 s and 100 Pa of each co-reactant for 10 s. optB88-vdW is close kin to rev-vdW-DF2, and RPBE has no dispersion, which can give a molecule a false barrier to landing. The model has only the film's own surface and buries free carbon only where a quantity says so, so it can miss the decomposition that ends a real window. It assumes that by-products never return, so that an uphill cycle can run, that a dose of Si or B limits itself, and that just one layer of a compound film can react in a cycle, and mixes freely. It also assumes that H and a co-reactant's own species don't crowd the precursor's, though in DFT's layers they do. Many windows rest on that, so a note gives rev-vdW-DF2's value with shared crowding where it differs. Each cycle has its own list of steps, whose choice can change a carbon-bearing precursor's growth hundreds of times, and decide whether there is any. A full layer can jam, since a step's products need their whole size in it, which can give a false lack of growth. Growth can be very sensitive to those sizes: making one residue 7% smaller cut one cycle's a hundredfold, and giving fragments that differ only in H their own sizes, in place of one, moved some onsets by over 200 K, in several functionals alike. Growth counts as the film's where it's near its composition, the precursor doesn't go on depositing with its residues, and no one foreign solid stays favoured, with over one atom a nm² of its foreign elements on the face, through all the doses (in unlimited growth, the precursor's) of the last cycle, or of most of the last ones where they swing. One usually is after some dose, so a real film may be impure. Growth doesn't count as self-limited where a longer dose of the precursor, or of a co-reactant with Al or Zn, was found to raise the deposit steeply, to several layers. All four functionals put every checked deposition from a halide, a carbonyl or RuO4 too far uphill, by about half of its enthalpy's mean size, so a lack of growth, or etching, may be false even where they agree. This model missed our pass mark against published processes (70% of each outcome right, and temperatures within 50 K, better than guessing their median and 75% in order). So did an earlier version, whose cases guided its changes. It ran at its own doses, on flat faces, and is fitted to no case, but wasn't built blind to any. Growth counted, self-limited or not, at any temperature that the paper tried, unless one foreign solid stayed favoured. The figures are rev-vdW-DF2's. Its new cases are too few for a pass. Of 6 processes that grew the metal, it grew it in 3, but all of those are just old cases with one more dose. In 6 that grew an oxide or a nitride, it grew no metal, but nothing else either. For 7 precursors, its temperatures of decomposition were a mean 219 K from the published ones (42% of the absolute temperature; +162 K with its sign), or 120 K (23%; +40 K) if their carbon can become graphite, against 85 K for guessing their median. Many of the published ones are only upper bounds, and one is disputed. On the old cases, which are no test of the changes, it grew the metal in 19 of the 24 that did (RPBE in 4, and rev-vdW-DF2 in 2 if every adsorbate crowds every other), and wrongly in 3 of the 11 that didn't. It was off by 78 K (16%; +58 K) in 18 lowest reported temperatures of growth, against 47 K for guessing, and by 267 K (50%; +255 K) in 8 of decomposition, or 126 K (24%; +37 K) with graphite, against 86 K. Temperatures outside 50 to 650 °C count as those ends, and without graphite 9 of the 15 precursors didn't decompose below 650 °C. Most of the processes that grew the metal burn the ligands of Ru, Rh or Ir, and none confirms the model's growth from a chloride, or of a silicide or an aluminide. The model also missed our pass mark on published processes for Co, Cu, Ni, Pt, W and four nitrides, with no silicide or aluminide among them. They were listed beforehand, but the model was then changed after runs on closely related cycles, and a few weren't calculated. In rev-vdW-DF2 it grew the metal in 13 of 15 that did (7 if every adsorbate crowds every other, and 4 in RPBE), though two of those were only a Cu precursor's own decomposition. The count stayed at 13 until more of nitrogen's steps were added, which made it 14, but that came after these results had been seen, so the gain is no test. It grew the metal in just 2 of 12 more that had been set aside as poorer tests. It grew a conducting nitride in 2 of 10 that did, and only from 450 °C. Of 28 that gave an oxide, another nitride or nothing, it wrongly grew the conductor in 11 (4 with that crowding), and nothing in 14. With O₂ or O₃ as the only co-reactant, all 12 processes of Co, Cu, Ni and W really gave oxides, but it gave the metal in 7. It was off by a mean 122 K (23% of the absolute temperature; +89 K with its sign) in 11 lowest reported temperatures of growth, most of all on the nitrides, against 79 K for guessing their median. In 11 temperatures of decomposition, many only bounds and none on Cu or Ni, it was off by 264 K (51%; +264 K), or 135 K (26%; +84 K) with graphite, against 66 K. Those figures count as 650 °C the 2 that didn't grow below that, and the 7 that didn't decompose (1 with graphite)."], "members": [{"member": "CoSi(100)", "note": "Any metal from the precursor by itself grows at this compound face's rates, though it would soon cover the face, so such growth may be false. As the precursor lands, a ligand already lets go of much of its hold on the metal, so its binding includes that, and its first barriers aren't those of the whole molecule. Whether a search finds such a form is partly chance, and can make similar precursors' binding differ by over 2 eV. The precursor's carbon has no sink in the model's main runs, so any that stays shuts the face, and limits the growth by assumption. A lack of deposition by the precursor alone, or a window's upper end, is therefore no sign that it's stable. In the other limit, if its carbon can also become graphite with no barrier, which may be too easy, the precursor alone first goes on depositing at 525 °C in rev-vdW-DF2. Only bare C atoms and chains become graphite, so any other fragments can jam the face, and delay that by over 100 K.", "r²SCAN+rVV10": 773.0, "optB88-vdW": 823.0, "RPBE": 873.0}, {"member": "CoSi₂(110)", "note": "No temperature can be given in RPBE. With shared crowding, none. Any metal from the precursor by itself grows at this compound face's rates, though it would soon cover the face, so such growth may be false. The precursor's carbon has no sink in the model's main runs, so any that stays shuts the face, and limits the growth by assumption. A lack of deposition by the precursor alone, or a window's upper end, is therefore no sign that it's stable. In the other limit, if its carbon can also become graphite with no barrier, which may be too easy, the precursor alone first goes on depositing at 400 °C in rev-vdW-DF2. Only bare C atoms and chains become graphite, so any other fragments can jam the face, and delay that by over 100 K.", "rev-vdW-DF2": 673.0, "r²SCAN+rVV10": 773.0}, {"member": "CoSi₂(111)", "note": "Any metal from the precursor by itself grows at this compound face's rates, though it would soon cover the face, so such growth may be false. As the precursor lands, a ligand already lets go of much of its hold on the metal, so its binding includes that, and its first barriers aren't those of the whole molecule. Whether a search finds such a form is partly chance, and can make similar precursors' binding differ by over 2 eV. The precursor's carbon has no sink in the model's main runs, so any that stays shuts the face, and limits the growth by assumption. A lack of deposition by the precursor alone, or a window's upper end, is therefore no sign that it's stable. In the other limit, if its carbon can also become graphite with no barrier, which may be too easy, the precursor alone first goes on depositing at 450 °C in rev-vdW-DF2. Only bare C atoms and chains become graphite, so any other fragments can jam the face, and delay that by over 100 K. Near or below the simulated amounts of Cl*, DFT's layers rebuild the face or react, so their saturation is unsure, and a real face may go on reacting.", "rev-vdW-DF2": 723.0, "r²SCAN+rVV10": 748.0, "optB88-vdW": 773.0}]}, {"quantity": "the width of the film's window of self-limited growth up to 400 °C, in K (25 for each temperature in it)", "methods_and_checks": ["Our own mean-field simulations of thermal ALD on one face of the film, every 25 °C from 50 to 650 °C, with rate constants from plane-wave DFT: rev-vdW-DF2's structures and vibrations, and each functional's single points. Doses are 10 Pa of the precursor for 2 s and 100 Pa of each co-reactant for 10 s. optB88-vdW is close kin to rev-vdW-DF2, and RPBE has no dispersion, which can give a molecule a false barrier to landing. The model has only the film's own surface and buries free carbon only where a quantity says so, so it can miss the decomposition that ends a real window. It assumes that by-products never return, so that an uphill cycle can run, that a dose of Si or B limits itself, and that just one layer of a compound film can react in a cycle, and mixes freely. It also assumes that H and a co-reactant's own species don't crowd the precursor's, though in DFT's layers they do. Many windows rest on that, so a note gives rev-vdW-DF2's value with shared crowding where it differs. Each cycle has its own list of steps, whose choice can change a carbon-bearing precursor's growth hundreds of times, and decide whether there is any. A full layer can jam, since a step's products need their whole size in it, which can give a false lack of growth. Growth can be very sensitive to those sizes: making one residue 7% smaller cut one cycle's a hundredfold, and giving fragments that differ only in H their own sizes, in place of one, moved some onsets by over 200 K, in several functionals alike. Growth counts as the film's where it's near its composition, the precursor doesn't go on depositing with its residues, and no one foreign solid stays favoured, with over one atom a nm² of its foreign elements on the face, through all the doses (in unlimited growth, the precursor's) of the last cycle, or of most of the last ones where they swing. One usually is after some dose, so a real film may be impure. Growth doesn't count as self-limited where a longer dose of the precursor, or of a co-reactant with Al or Zn, was found to raise the deposit steeply, to several layers. All four functionals put every checked deposition from a halide, a carbonyl or RuO4 too far uphill, by about half of its enthalpy's mean size, so a lack of growth, or etching, may be false even where they agree. This model missed our pass mark against published processes (70% of each outcome right, and temperatures within 50 K, better than guessing their median and 75% in order). So did an earlier version, whose cases guided its changes. It ran at its own doses, on flat faces, and is fitted to no case, but wasn't built blind to any. Growth counted, self-limited or not, at any temperature that the paper tried, unless one foreign solid stayed favoured. The figures are rev-vdW-DF2's. Its new cases are too few for a pass. Of 6 processes that grew the metal, it grew it in 3, but all of those are just old cases with one more dose. In 6 that grew an oxide or a nitride, it grew no metal, but nothing else either. For 7 precursors, its temperatures of decomposition were a mean 219 K from the published ones (42% of the absolute temperature; +162 K with its sign), or 120 K (23%; +40 K) if their carbon can become graphite, against 85 K for guessing their median. Many of the published ones are only upper bounds, and one is disputed. On the old cases, which are no test of the changes, it grew the metal in 19 of the 24 that did (RPBE in 4, and rev-vdW-DF2 in 2 if every adsorbate crowds every other), and wrongly in 3 of the 11 that didn't. It was off by 78 K (16%; +58 K) in 18 lowest reported temperatures of growth, against 47 K for guessing, and by 267 K (50%; +255 K) in 8 of decomposition, or 126 K (24%; +37 K) with graphite, against 86 K. Temperatures outside 50 to 650 °C count as those ends, and without graphite 9 of the 15 precursors didn't decompose below 650 °C. Most of the processes that grew the metal burn the ligands of Ru, Rh or Ir, and none confirms the model's growth from a chloride, or of a silicide or an aluminide. The model also missed our pass mark on published processes for Co, Cu, Ni, Pt, W and four nitrides, with no silicide or aluminide among them. They were listed beforehand, but the model was then changed after runs on closely related cycles, and a few weren't calculated. In rev-vdW-DF2 it grew the metal in 13 of 15 that did (7 if every adsorbate crowds every other, and 4 in RPBE), though two of those were only a Cu precursor's own decomposition. The count stayed at 13 until more of nitrogen's steps were added, which made it 14, but that came after these results had been seen, so the gain is no test. It grew the metal in just 2 of 12 more that had been set aside as poorer tests. It grew a conducting nitride in 2 of 10 that did, and only from 450 °C. Of 28 that gave an oxide, another nitride or nothing, it wrongly grew the conductor in 11 (4 with that crowding), and nothing in 14. With O₂ or O₃ as the only co-reactant, all 12 processes of Co, Cu, Ni and W really gave oxides, but it gave the metal in 7. It was off by a mean 122 K (23% of the absolute temperature; +89 K with its sign) in 11 lowest reported temperatures of growth, most of all on the nitrides, against 79 K for guessing their median. In 11 temperatures of decomposition, many only bounds and none on Cu or Ni, it was off by 264 K (51%; +264 K), or 135 K (26%; +84 K) with graphite, against 66 K. Those figures count as 650 °C the 2 that didn't grow below that, and the 7 that didn't decompose (1 with graphite)."], "members": [{"member": "CoSi(100)", "note": "Any metal from the precursor by itself grows at this compound face's rates, though it would soon cover the face, so such growth may be false. As the precursor lands, a ligand already lets go of much of its hold on the metal, so its binding includes that, and its first barriers aren't those of the whole molecule. Whether a search finds such a form is partly chance, and can make similar precursors' binding differ by over 2 eV. The precursor's carbon has no sink in the model's main runs, so any that stays shuts the face, and limits the growth by assumption. A lack of deposition by the precursor alone, or a window's upper end, is therefore no sign that it's stable. In the other limit, if its carbon can also become graphite with no barrier, which may be too easy, the precursor alone first goes on depositing at 525 °C in rev-vdW-DF2. Only bare C atoms and chains become graphite, so any other fragments can jam the face, and delay that by over 100 K. In rev-vdW-DF2 at 250 to 400 °C a dose converts or removes nearly all of the main solid in the one layer within reach, so with a deeper reach it might go on.", "rev-vdW-DF2": 0.0, "r²SCAN+rVV10": 0.0, "optB88-vdW": 0.0, "RPBE": 0.0}, {"member": "CoSi₂(110)", "note": "With shared crowding, 25 K. Any metal from the precursor by itself grows at this compound face's rates, though it would soon cover the face, so such growth may be false. The precursor's carbon has no sink in the model's main runs, so any that stays shuts the face, and limits the growth by assumption. A lack of deposition by the precursor alone, or a window's upper end, is therefore no sign that it's stable. In the other limit, if its carbon can also become graphite with no barrier, which may be too easy, the precursor alone first goes on depositing at 400 °C in rev-vdW-DF2. Only bare C atoms and chains become graphite, so any other fragments can jam the face, and delay that by over 100 K. In rev-vdW-DF2 at 225 to 400 °C a dose converts or removes nearly all of the main solid in the one layer within reach, so with a deeper reach it might go on. Near or below the simulated amounts of SiCl*, DFT's layers rebuild the face or react, so their saturation is unsure, and a real face may go on reacting.", "r²SCAN+rVV10": 0.0, "RPBE": 0.0}, {"member": "CoSi₂(111)", "note": "With shared crowding, 175 K. Any metal from the precursor by itself grows at this compound face's rates, though it would soon cover the face, so such growth may be false. As the precursor lands, a ligand already lets go of much of its hold on the metal, so its binding includes that, and its first barriers aren't those of the whole molecule. Whether a search finds such a form is partly chance, and can make similar precursors' binding differ by over 2 eV. The precursor's carbon has no sink in the model's main runs, so any that stays shuts the face, and limits the growth by assumption. A lack of deposition by the precursor alone, or a window's upper end, is therefore no sign that it's stable. In the other limit, if its carbon can also become graphite with no barrier, which may be too easy, the precursor alone first goes on depositing at 450 °C in rev-vdW-DF2. Only bare C atoms and chains become graphite, so any other fragments can jam the face, and delay that by over 100 K. In rev-vdW-DF2 at 225 to 400 °C a dose converts or removes nearly all of the main solid in the one layer within reach, so with a deeper reach it might go on. Near or below the simulated amounts of Cl*, DFT's layers rebuild the face or react, so their saturation is unsure, and a real face may go on reacting.", "rev-vdW-DF2": 200.0, "optB88-vdW": 225.0, "RPBE": 0.0}]}]}